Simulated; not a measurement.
{"property": "local vibrational modes of a defect", "host": "monoclinic ZrO₂", "formula": "ZrO2", "defect": "Ta on a site of Zr paired with an interstitial H", "symbol": "Ta_Zr–H_i", "charge": "-1", "space_group_of_the_host": "P2_1/c", "series": ["Local modes of an interstitial H paired with another defect, in monoclinic ZrO₂", "Local modes of Ta_Zr–H_i in monoclinic ZrO₂, by charge", "Local modes of Ta_Zr–H_i(-1) across hosts"], "method": "Every value is calculated by DFT, and not measured, in the plane-wave PAW program VASP 6.6.1, and is in the meta-GGA r²SCAN unless it's under another method's name. The cell has 72 sites, on the lattice of r²SCAN in our DFT code, with one mean-value k-point, a cutoff of 500 eV and the PAW files H_GW, O_GW_new, Ta_sv_GW and Zr_sv_GW. Its charge has a uniform background, and its forces no correction for that. Each run began with a rough one in PBEsol, from neutral atoms, whose mismatch in charge can set off a BRMIX warning there. The form and spin that it starts from were the lowest at this charge in HSE06, in a search of many sites, shapes and spins in our DFT code, on an earlier build, in which this charge is stable for some Fermi levels. That leaves out states whose carrier spreads into the host's bands. Such a search misses a lower form in about 4% of cases. r²SCAN relaxed that start, and moved the light atom (H#1) by ±0.02 Å along three axes. The other force constants began as the perfect supercell's in r²SCAN, with guessed springs for new bonds. Those that a local mode needs were then calculated, by further moves along it, until at least 95% of it lay along calculated moves. That analysis is by our own code. To compare methods, the screened hybrid HSE06 and the GGAs PBEsol and RPBE were each set to relax the defect in that cell, and to move it there along the highest of those modes, up to three (only the highest of a degenerate set), allowing for a small change in their shape. All keep that one lattice. Each method's own would change its values. There is no dispersion term, spin–orbit coupling, temperature or zero-point expansion of the lattice.", "lab_check": "For modes of H, r²SCAN passed a check against 43 measured lines, mostly stretches, in Si, Ge, III–V and II–VI compounds and oxides. Taking the anharmonic fundamental where one is given, it was 3.3% off on average and 12% at worst, and its changes between defects in one host were 15% off, with the right sign in all 61 that were over 3%. Ten of those stretches have only a harmonic value, which was 5% too high on average. With the same anharmonic shifts, HSE06 was about 4% off (mostly too high), PBEsol 6% (mostly too low) and RPBE 3%. Over both H and heavier atoms, 45 isotope shifts were 4.6% off. Most of the measured lines were read in abstracts, reviews and tables, and no mode in a gap of the host's bands was among them.", "known_error": "In 95 defects in oxides, nitrides and other crystals with wide gaps, a cell of about twice this size changed local modes by 0.5% on average and 2.6% at most, but for one that relaxed otherwise. A 2×2×2 k-mesh changed those of about 120 defects by 0.2% on average and 3% at most. Harder PAW files at 950 eV changed 115 defects' modes by 0.5% on average and 7% at most. Moving every atom changed three defects' by at most 0.2%. A mode near a band's edge can count as local in one cell and not in another, and one can be missed if it's weakly localised, above all in a gap, or if it lies mostly on a displaced neighbour. Under 1,000 cm⁻¹ HSE06's values, which come from its forces, are now and then rough. ", "definitions": "A local mode here lies outside the perfect crystal's phonon bands (over 1% above their top, or in a gap and 2.5% clear of them), and has at least 30% of its kinetic energy on the light atoms and their neighbours. The defect's other atoms may have modes of their own, which are given apart, and only where they were calculated and lie over 2% above the bands. The point group is that of the atoms within about 3 Å of the defect, to 0.05 Å. Modes that it makes degenerate are given as one, at their mean, since the cell's shape and its k-points can split them, and can lower the point group too. Wavenumbers are harmonic unless they're called anharmonic, and are for each element's commonest isotope. Whether a mode shows in infrared absorption or Raman scattering isn't calculated. A light atom's force constants and own wavenumbers are with every other atom held, along its three principal axes, and aren't lines of a spectrum. Its quartiles are those of the wavenumbers among which its kinetic energy along that axis is shared once all atoms move. Inside the host's bands these are rough, since they rest mostly on the perfect crystal's force constants, and are no sharp lines. A small v is a vacancy.", "notes": ["In the search this charge was not stable in r²SCAN, so it may not occur in equilibrium."], "structure_in_r²SCAN": {"shape": "One H lies between the sites, with 1 Ta at 1.79 Å, 6 O at 2.14 to 2.54 Å and 1 Zr at 2.21 Å. One Ta lies on a 7-fold site of Zr, with 1 H at 1.79 Å and 7 O at 2.05 to 2.29 Å. Those two atoms are 1.80 Å apart.", "point_group": "C1", "atoms_Å": {"H#1": "0.000 0.000 0.000", "Ta#2": "0.715 0.015 -1.646", "O#3": "-0.349 -1.726 -1.224", "O#4": "1.442 1.577 -0.342", "O#5": "-1.060 -0.786 1.771", "Zr#6": "0.248 -2.043 0.804", "O#7": "1.989 -1.046 -0.133"}, "largest_force_left_eV/Å": 0.004}, "electrons_in_r²SCAN": {"net_spin_μB": 1, "moments_in_the_atoms'_spheres_μB": {"Ta#2": 0.61}, "least_gap_within_one_spin_at_the_k_point_eV": 0.44, "energies_of_other_net_spins_above_it_unrelaxed_eV": {"3 μB": 3.58}}, "top_of_the_host's_phonon_bands_in_r²SCAN": "806 cm⁻¹, from the force constants of a perfect cell of 144 sites. Those lack the long-range field of the longest longitudinal optical waves, which may lie higher, or in a gap. Without that field a gap among the optical bands can also close, and a mode in it then isn't listed.", "local_modes": [{"r²SCAN_wavenumber_cm⁻¹": 1731, "degeneracy": 1, "lies": "115% above the host's phonon bands", "motion": "It mainly stretches Ta#2–H#1.", "shares_of_its_kinetic_energy": {"H#1": 0.99}, "moves_for_a_longest_of_1": {"H#1": "-0.54 0.05 0.84"}, "changes_of_bonds_with_those_moves": {"H#1–Ta#2": 0.99, "H#1–O#3": 0.43, "H#1–O#4": 0.46, "H#1–O#5": -0.93, "H#1–Zr#6": -0.2}, "isotopes_in_r²SCAN": [{"change": "D in place of H at H#1", "wavenumber_cm⁻¹": 1232, "shift_cm⁻¹": -499.8, "ratio_of_H's_to_D's": 1.406}], "by_method_cm⁻¹": {"r²SCAN": 1731, "HSE06": 1725, "PBEsol": 1658, "RPBE": 1695}, "methods'_range_as_%_of_their_mean": 4.3}, {"r²SCAN_wavenumber_cm⁻¹": 1266, "degeneracy": 1, "lies": "57% above the host's phonon bands", "shares_of_its_kinetic_energy": {"H#1": 0.95, "O#3": 0.03}, "moves_for_a_longest_of_1": {"H#1": "0.33 0.93 0.16"}, "changes_of_bonds_with_those_moves": {"H#1–O#3": 0.93, "H#1–O#4": -0.9, "H#1–O#5": 0.37, "H#1–Zr#6": 0.77}, "isotopes_in_r²SCAN": [{"change": "D in place of H at H#1", "wavenumber_cm⁻¹": 921, "shift_cm⁻¹": -345.8, "ratio_of_H's_to_D's": 1.376}], "by_method_cm⁻¹": {"r²SCAN": 1266, "HSE06": 1273, "PBEsol": 1211, "RPBE": 1233}, "methods'_range_as_%_of_their_mean": 5.0}, {"r²SCAN_wavenumber_cm⁻¹": 987, "degeneracy": 1, "lies": "22% above the host's phonon bands", "shares_of_its_kinetic_energy": {"H#1": 0.87, "O#7": 0.09}, "moves_for_a_longest_of_1": {"H#1": "-0.78 0.36 -0.51", "O#7": "0.06 -0.04 -0.03"}, "changes_of_bonds_with_those_moves": {"H#1–Ta#2": -0.16, "H#1–O#3": -0.14, "H#1–O#4": 0.2, "H#1–O#5": 0.17, "H#1–Zr#6": 0.6}, "isotopes_in_r²SCAN": [{"change": "D in place of H at H#1", "no_value": "It then mixes with other modes, or no longer counts as local."}, {"change": "¹⁸O in place of ¹⁶O at O#7", "wavenumber_cm⁻¹": 982, "shift_cm⁻¹": -4.6}], "by_method_cm⁻¹": {"r²SCAN": 987, "HSE06": 981, "PBEsol": 957, "RPBE": 975}, "methods'_range_as_%_of_their_mean": 3.1}], "light_atoms_in_r²SCAN": [{"atom": "H#1", "neighbours_Å": {"Ta#2": 1.795, "O#3": 2.145, "O#4": 2.164, "O#5": 2.208, "Zr#6": 2.209}, "principal_axes": [{"axis": "-0.54 0.05 0.84", "force_constant_eV/Å²": 11.0, "own_wavenumber_cm⁻¹": 1723, "quartiles_cm⁻¹": [1730, 1730, 1730]}, {"axis": "0.33 0.93 0.15", "force_constant_eV/Å²": 5.71, "own_wavenumber_cm⁻¹": 1241, "quartiles_cm⁻¹": [1270, 1270, 1270]}, {"axis": "-0.77 0.36 -0.52", "force_constant_eV/Å²": 3.24, "own_wavenumber_cm⁻¹": 935, "quartiles_cm⁻¹": [990, 990, 990]}], "harmonic_zero_point_energy_saved_by_D_meV": 70}], "bonds_by_method_Å": {"H#1–Ta#2": {"r²SCAN": 1.795, "HSE06": 1.801, "PBEsol": 1.809, "RPBE": 1.804}}, "host_crystal": {"primitive_cell_Å": ["5.1534 0.0000 -0.0098", "0.0000 5.2249 0.0000", "-0.8617 0.0000 5.2606"], "supercell_matrices": {"72 sites": [[-1, 1, 1], [-1, -1, 1], [1, 0, 2]]}}, "run_times": ["r²SCAN relaxation, force constants and local modes, in VASP, in the small cell (73 atoms): 2,577 s on 16 vCPUs (AMD EPYC).", "HSE06 relaxation and displacements, in VASP, in the small cell (73 atoms): 30,530 s on 32 vCPUs (AMD EPYC).", "PBEsol relaxation and displacements, in VASP, in the small cell (73 atoms): 1,730 s on 16 vCPUs (AMD EPYC).", "RPBE relaxation and displacements, in VASP, in the small cell (73 atoms): 1,081 s on 16 vCPUs (AMD EPYC).", "r²SCAN single point at another spin, in VASP, in the small cell (73 atoms): 163 s on 16 vCPUs (AMD EPYC)."]}